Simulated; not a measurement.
{"formula": "LaHfTa3O11", "space_group": "C2", "property": "effective masses", "method": {"name": "r²SCAN without spin–orbit coupling or phonons, as the bare bands' conductivity masses, averaged over each edge's carriers at 300 K", "program": "The DFT code and BoltzTraP2 26.3.1"}, "notes": ["A carrier's mass is the harmonic mean over directions.", "The distance to the next band is the least at one k-point, among the states within 0.1 eV of the edge.", "Spin–orbit coupling on its heavy atoms can change the masses markedly.", "Coordinates of k are in the reciprocal axes of the conventional cell.", "The remaining notes are on the crystal's structure and ground state.", "In a wide-gap oxide of Ti, V, Nb, Ta, Mo or W, the gap in r²SCAN is typically 0 to 15% below the measured edge of absorption, by our tests.", "With spin–orbit coupling a gap in r²SCAN is usually too narrow, so it needn't be nearer the real one than the gap without."], "caution": "Some of these results are doubtful; see the notes after them.", "values": {"electron_mass_mₑ": 6.2, "electron_masses_by_direction_mₑ": {"at 3° from [101]": 3.2, "at 29° from a": 7.5, "along b": 24}, "electron_density_of_states_mass_mₑ": 8.5, "effective_density_of_conduction_states_at_300_K_per_cm3": 6.3e+20, "conduction_bottom_at": "near k = (0.35, 0.96, −0.16)", "distance_to_the_next_conduction_band_eV": 0.04, "hole_mass_mₑ": 2.0, "hole_masses_by_direction_mₑ": {"at 3° from a": 1.1, "along b": 1.9, "at 3° from the normal to the ab plane": 16}, "hole_density_of_states_mass_mₑ": 2.1, "effective_density_of_valence_states_at_300_K_per_cm3": 7.4e+19, "valence_top_at": "zone-boundary point k = (0, 0, 0.5)", "distance_to_the_next_valence_band_eV": 0.0}, "structure": {"cell": {"a": 6.284, "b": 10.859, "c": 12.485, "beta": 90.17}, "sites": [["La", "2a", 0, 0, 0], ["La", "2b", 0, 0.3344, 0.5], ["Hf", "4c", 0.1782, 0.8478, 0.2487], ["Ta", "2a", 0, 0.3342, 0], ["Ta", "2b", 0, 0.9966, 0.5], ["Ta", "4c", 0.1387, 0.1697, 0.2516], ["Ta", "4c", 0.18, 0.4897, 0.2495], ["O", "4c", 0.0008, 0.3354, 0.2909], ["O", "4c", 0.0031, 0.0033, 0.7908], ["O", "4c", 0.091, 0.1979, 0.0951], ["O", "4c", 0.0943, 0.1384, 0.4057], ["O", "4c", 0.123, 0.5479, 0.7495], ["O", "4c", 0.137, 0.7933, 0.7511], ["O", "4c", 0.1526, 0.4535, 0.0952], ["O", "4c", 0.1577, 0.8825, 0.4124], ["O", "4c", 0.2515, 0.6635, 0.2509], ["O", "4c", 0.2415, 0.8549, 0.0862], ["O", "4c", 0.2452, 0.4818, 0.4051]], "relaxed_in": "r²SCAN", "starting_structure": "a guess, made by putting other elements into another crystal's structure, and relaxing or resizing it with learned potentials"}, "ground_state": {"method": "r²SCAN", "program": "dft", "energy_above_hull_meV_per_atom": 0, "magnetic_order": "none"}, "notes_on_the_results": {"notes": ["The remaining notes are on the crystal's structure and ground state.", "The ground state's band edges weren't searched for again with spin–orbit coupling, so its gap with that may be too wide."], "on_the_method": {"known_error": "We have no test on bands as narrow as its electrons', whose masses depend strongly on the functional, and whose real carriers often hop as small polarons, while in our tests the holes' masses of nine semiconductors were 13% off HSE06's."}}, "run_times": {"this_property": ["r²SCAN single point with band energies, 6 runs (32 atoms, 24 k-points): from 20 s (bands at 24 k-points) to 2.3 min (bands at 320 k-points) on 16 vCPUs (AMD EPYC), summing to 8.5 min.", "r²SCAN single point with band energies (32 atoms, 24 k-points, bands at 1 k-point): 27 s on 4 vCPUs (AMD EPYC).", "BoltzTraP2, band interpolation and Boltzmann transport (32 atoms, 9 bands, 557 irreducible k-points): 13 s on 4 vCPUs (AMD EPYC).", "Together these used 2.3 vCPU-hours."]}}